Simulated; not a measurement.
{"formula": "FrKNaSb", "space_group": "P-3m1", "property": "effective masses", "method": {"name": "r²SCAN+rVV10 without spin–orbit coupling or phonons, as the bare bands' conductivity masses, averaged over each edge's carriers at 300 K", "program": "The DFT code and BoltzTraP2 26.3.1", "known_error": "In our tests against HSE06 with spin–orbit coupling, r²SCAN's mean masses were 8% off for the electrons of 12 semiconductors and 13% off for the holes of nine, which were mostly too light."}, "notes": ["A carrier's mass is the harmonic mean over directions.", "The distance to the next band is the least at one k-point, among the states within 0.1 eV of the edge.", "Spin–orbit coupling on its heavy atoms can change the masses markedly.", "Spin–orbit coupling splits a degenerate valence top, and can make the holes' density-of-states mass lighter.", "The remaining notes are on the crystal's structure and ground state.", "Nearly all the compounds of Fr from which the hull is built are copies of like elements' compounds, so a missing competing phase is likelier than usual.", "Without spin–orbit coupling, a narrow gap in r²SCAN+rVV10 of a compound of Sb, Te, Hg or Tl can be too wide as well as too narrow.", "With spin–orbit coupling a gap in r²SCAN+rVV10 is usually too narrow, so it needn't be nearer the real one than the gap without."], "values": {"electron_mass_mₑ": 0.16, "electron_masses_by_direction_mₑ": {"in the ab plane": 0.14, "along c": 0.19}, "electron_density_of_states_mass_mₑ": 0.15, "effective_density_of_conduction_states_at_300_K_per_cm3": 1.4e+18, "conduction_bottom_at": "Γ", "distance_to_the_next_conduction_band_eV": 1.83, "hole_mass_mₑ": 2.9, "hole_masses_by_direction_mₑ": {"in the ab plane": 2.5, "along c": 4.3}, "hole_density_of_states_mass_mₑ": 5.1, "effective_density_of_valence_states_at_300_K_per_cm3": 2.9e+20, "valence_top_at": "Γ", "distance_to_the_next_valence_band_eV": 0.0}, "structure": {"cell": {"a": 5.657, "c": 12.15}, "sites": [["Fr", "2d", "1/3", "2/3", 0.0997], ["K", "2d", "1/3", "2/3", 0.4214], ["Na", "2c", 0, 0, 0.2868], ["Sb", "2d", "1/3", "2/3", 0.7216]], "relaxed_in": "r²SCAN+rVV10", "starting_structure": "a guess, made by putting other elements into another crystal's structure, with its cell estimated from like compounds, by learned potentials and a fit to DFT's volumes"}, "ground_state": {"method": "r²SCAN+rVV10", "program": "dft", "energy_above_hull_meV_per_atom": 10, "magnetic_order": "none"}, "notes_on_the_results": {"notes": ["Two bands meet at the valence top, to within 5 meV."]}, "run_times": {"this_property": ["r²SCAN+rVV10 single point with band energies (8 atoms, 72 k-points, bands at 31 k-points): 31 s on 4 vCPUs (Intel Xeon).", "r²SCAN+rVV10 single point with band energies, 5 runs (8 atoms, 72 k-points): from 11 s (bands at 60 k-points) to 33 s (bands at 320 k-points) on 16 vCPUs, summing to 2.0 min.", "BoltzTraP2, band interpolation and Boltzmann transport (8 atoms, 6 bands, 513 irreducible k-points): 15 s on 4 vCPUs (Intel Xeon).", "Together these used 35 vCPU-minutes."]}}